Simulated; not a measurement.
{"formula": "CaBr2·4H2O", "space_group": "P-1", "property": "band gap", "method": {"name": "HSE06, without phonons or spin–orbit coupling, but for the values that name the coupling", "program": "dft", "known_error": "In our tests on crystals other than halides to which it gave 4 to 6 eV, HSE06 missed 14 measured band gaps by 0.4 eV on average, nearly always too narrow, and 28 edges of absorption by as much, either way."}, "structure": {"cell": {"a": 6.371, "b": 6.756, "c": 8.461, "alpha": 94.75, "beta": 95.11, "gamma": 109.59}, "sites": [["Ca", "2i", 0.0013, 0.3839, 0.2499], ["O", "2i", 0.174, 0.6773, 0.4784], ["O", "2i", 0.2192, 0.977, 0.778], ["O", "2i", 0.2589, 0.2777, 0.0859], ["O", "2i", 0.3018, 0.4857, 0.7859], ["H", "2i", 0.1753, 0.8118, 0.4435], ["H", "2i", 0.2173, 0.0465, 0.6816], ["H", "2i", 0.2414, 0.3044, 0.9747], ["H", "2i", 0.2369, 0.1271, 0.0825], ["H", "2i", 0.324, 0.4078, 0.6899], ["H", "2i", 0.3349, 0.7004, 0.5021], ["H", "2i", 0.3765, 0.0326, 0.8248], ["H", "2i", 0.4531, 0.578, 0.834], ["Br", "2i", 0.2448, 0.7672, 0.1007], ["Br", "2i", 0.2877, 0.2035, 0.4533]], "relaxed_in": "r²SCAN+rVV10", "starting_structure": "a guess, made by putting other elements into another crystal's structure, and relaxing or resizing it with learned potentials"}, "values": {"band_gap_eV": 5.79, "gap_type": "direct", "valence_top_at": "Γ", "conduction_bottom_at": "Γ", "least_direct_gap_eV": 5.79, "band_gap_with_spin_orbit_eV": 5.72}, "ground_state": {"method": "r²SCAN+rVV10", "program": "dft", "energy_above_hull_meV_per_atom": 0, "band_gap_eV": 5.04, "magnetic_order": "none"}, "notes_on_the_results": {"notes": ["The gap with spin–orbit coupling is HSE06's, less the 0.07 eV that the coupling takes from the gap in r²SCAN on this structure."]}, "run_times": {"this_property": ["HSE06 single point with band energies (30 atoms, 18 k-points, bands at 7 k-points): 25 s on 16 vCPUs (Intel Xeon).", "r²SCAN single point, 2 runs (30 atoms): 5 s (36 k-points) and 14 s (120 k-points) on 16 vCPUs (Intel Xeon).", "r²SCAN single point with band energies, 2 runs (30 atoms, 36 k-points): 8 s (bands at 30 k-points) and 13 s (bands at 116 k-points) on 16 vCPUs (Intel Xeon).", "r²SCAN+SOC single point with band energies (30 atoms, 36 k-points, with a search for the band edges over many further k-points): 10 s on 16 vCPUs (AMD EPYC).", "Together these used 20 vCPU-minutes.", "Of these, the runs added for a study of the band edges with spin–orbit coupling (methods run: r²SCAN, r²SCAN+SOC) used 13 vCPU-minutes.", "A calculation may also rest on runs that weren't added for it."]}}